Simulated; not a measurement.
{"reaction": "NbH3F2 + SiH4 → NbH4F + SiH3F", "what": "Exchange of ligands in the gas: F on Nb changes places with H on the Si of SiH4.", "about": "One reaction of two uncharged molecules in the gas. The first is a precursor for atomic layer or chemical vapour deposition, a fragment of one or the product of its earlier exchanges, and the other a co-reactant, etchant, by-product or radical that it may meet. Such reactions run where doses overlap, and are only analogues of those on a surface. The reaction was listed by rule, so the same pair may react faster in another way, and its molecules may never have been made. Each is taken as a monomer, though some, such as BH3 and many of Al's, dimerise. Formulas show which atoms are joined, and no multiple bonds.", "method": {"program": "PySCF 2.15.1, in Gaussian basis sets with density fitting. Elements beyond Kr have scalar-relativistic core potentials, and lighter ones no relativity.", "search": "The learned potential OrbMol-v2 searched each molecule's shapes, conformers and spins. It sought the path from random guesses with the bonds half made, and by drawing the free molecules together, and followed each saddle down on both sides. Isomers of one complex are taken to interconvert freely.", "structures": "The lowest few forms of each molecule and the lowest path's saddles were relaxed in ωB97X-D3(BJ), in def2-TZVP with def2-SVP on C and H. So were that path's intermediates, and the reactants' complex and the deepest one where the potential binds them by over 34 kJ/mol, in one whole spin. That functional also gave the harmonic vibrations (by finite differences), the dipoles, the Mayer bond orders and the Hirshfeld charges, whose free atoms are spherical, spin-restricted Hartree–Fock ones.", "energies": "Single points on those structures in def2-TZVPD, with no counterpoise correction. ωB97M-V is the main method, and each molecule has the spin that is lowest in it. Open shells are unrestricted, and so is a singlet saddle, pair's complex or molecule with a partly filled d shell, where ωB97X-D3(BJ) finds that lower. Those states were tested for stability only in that functional, from which the others start. The d⁰ molecules of Cr, Ru and Os were tested too, unless a doubt says otherwise, but are taken as open shells only where all four functionals prefer that by 8 kJ/mol or more, since exact exchange favours it. Other singlet molecules are restricted and untested. r²SCAN has no exact exchange, and usually puts barriers too low. Spin–orbit coupling is left out, but for the levels of free O, OH and halogen atoms, which are from separate first-order PBE0 runs in our DFT code.", "CCSD(T)": "On restricted Hartree–Fock orbitals with a frozen core, in def2-TZVPP, plus MP2's change on going to def2-QZVPP. It isn't extrapolated to a complete basis. Transition metals' outer s and p shells, and the d shells of Ga to Br and In to I, are correlated in these valence bases with no counterpoise correction, which overbinds their saddles and complexes (by up to 26 kJ/mol, or 39%, in a few tests in MP2).", "thermal_terms": "Ideal gases at 1 bar, of rigid rotors with unscaled harmonic vibrations, each in one conformer. The entropy of modes under about 100 cm⁻¹ is damped by Grimme's formula. All the methods share these terms.", "rates": "Transition-state theory from the free reactants over each saddle, with Eckart's tunnelling. That is in series with their meeting, as hard spheres 5 Å across, and with the products' parting, by detailed balance with such a meeting (or for a single product, with its falling apart at kT/h). They're forward rates, in the limit of high pressure, with any complex in a steady state. An error of 10 kJ/mol changes one eightfold at 300 °C. The shared entropies' error can be tenfold too, and isn't in the spread."}, "known_errors": ["Against measurements on small molecules, ωB97M-V missed three of our five marks. Its reaction enthalpies are off by 7 kJ/mol on average (8%) in 27 cases with no transition metal, which passed, and by 20 (24%) in 14 with one, which missed. Its 16 rates of abstraction are off threefold on average, which passed. Its 12 other rates are off twentyfold, and their changes between like cases by 106%, which missed. The worst are its only two of transition metals: Ti(NMe2)4 with NH3 is ten million times too slow, for no known reason, and Fe(CO)4 with H2, which changes spin, 20,000 times too fast. Its 20 activation energies are off by 7 kJ/mol (42%), which missed. In that order CCSD(T), which lacks that Ti case, is off by 6%, 16%, elevenfold, eightfold and 21%. Four more cases have no calculated rate. Nearly all the rates are of silanes and germanes, and none is of Mo, W, Ru, Rh or Ir, nor of an exchange between centres, a silylation, an addition to an oxo or a transfer of O.", "In 47 random cases with a rate, most of them small, a separate search from other random starts gave one over ten times higher in 1 (2%), by 300,000 times, and over ten times lower in 2.", "DFT refines only the potential's lowest saddle for a stage, unless that fails. "], "molecules": {"NbH3F2": {"spin": "singlet", "reacting_bonds": ["Nb–F 1.85 Å, order 0.96"], "charges_e": ["Nb +0.81"], "dipole_D": 0.91, "symmetry_number": 2}, "SiH4": {"spin": "singlet", "reacting_bonds": ["Si–H 1.48 Å, order 0.96"], "charges_e": ["Si +0.29"], "dipole_D": 0.0, "symmetry_number": 12}, "NbH4F": {"spin": "singlet", "reacting_bonds": ["Nb–H 1.70 Å, order 0.95"], "charges_e": ["Nb +0.75"], "dipole_D": 0.87, "symmetry_number": 1}, "SiH3F": {"spin": "singlet", "reacting_bonds": ["Si–F 1.61 Å, order 1.06"], "charges_e": ["Si +0.43"], "dipole_D": 1.32, "symmetry_number": 3}}, "reaction_enthalpy_at_298_K_kJ_mol": {"ωB97M-V": 105.1, "PW6B95-D3(BJ)": 107.3, "PBE0-D3(BJ)": 111.0, "r²SCAN-D4": 116.1, "CCSD(T)": 107.1, "range": "11.0 kJ/mol, 10% of their mean size", "signs": "agree"}, "of_which_zero_point_kJ_mol": -3.3, "reaction_entropy_at_298_K_J_mol_K": 24.3, "ωB97M-V_reaction_free_energy_at_1_bar_kJ_mol": {"100 °C": 95.9, "200 °C": 93.5, "300 °C": 90.9, "400 °C": 88.4}, "paths": [{"whole_spin": "singlet", "tries": 192, "path": "The lowest found. A lower one may exist.", "stages": [{"saddle_between": "the reactants' complex and the products' complex, by descents in DFT", "imaginary_mode_cm-1": "278i", "enthalpy_over_the_free_reactants_at_298_K_kJ_mol": {"ωB97M-V": 86.7, "PW6B95-D3(BJ)": 75.2, "PBE0-D3(BJ)": 81.2, "r²SCAN-D4": 84.2, "CCSD(T)": 85.1, "range": "11.5 kJ/mol, 14% of their mean size", "signs": "agree"}, "of_which_zero_point_kJ_mol": 12.2, "entropy_at_298_K_J_mol_K": -150.3, "parting": ["Nb–F 2.14 Å, order 0.35", "Si–H 1.62 Å, order 0.57"], "forming": ["Nb–H 1.92 Å, order 0.39", "Si–F 1.88 Å, order 0.58"], "other_bonds_between_the_two": ["Nb–Si 2.66 Å, order 0.38", "Nb–H 2.22 Å, order 0.17"], "charge_on_the_first_reactants_atoms_e": -0.07, "structure_Å": "Nb 0.00 0.00 0.00; F -0.96 -0.21 -1.90; F -1.10 0.82 1.23; H 1.03 -1.01 0.92; H 1.60 0.53 0.35; H -0.33 -1.69 -0.03; Si 0.80 0.02 -2.54; H 0.67 1.15 -1.39; H 1.28 -1.00 -1.51; H 0.26 -0.58 -3.79; H 2.01 0.75 -3.02"}], "lowest_complexes_found": [{"what": "the products' complex", "enthalpy_over_the_free_reactants_at_298_K_kJ_mol": {"ωB97M-V": 13.4, "PW6B95-D3(BJ)": -2.4, "PBE0-D3(BJ)": -3.2, "r²SCAN-D4": 6.4, "range": "16.6 kJ/mol, of values near zero", "signs": "differ"}, "entropy_at_298_K_J_mol_K": -144.3, "parting": ["Nb–F 3.77 Å, order 0.02", "Si–H 1.81 Å, order 0.37"], "forming": ["Nb–H 1.80 Å, order 0.57", "Si–F 1.61 Å, order 1.10"], "other_bonds_between_the_two": ["Nb–Si 2.55 Å, order 0.63", "Nb–H 2.13 Å, order 0.20", "Nb–H 1.94 Å, order 0.34"], "charge_on_the_first_reactants_atoms_e": -0.18}]}], "rates": {"°C": [100, 200, 300, 400], "log10_rate_constant_cm3_per_molecule_and_s": {"ωB97M-V": [-26.4, -23.7, -21.9, -20.6], "PW6B95-D3(BJ)": [-24.8, -22.4, -20.8, -19.7], "PBE0-D3(BJ)": [-25.7, -23.1, -21.4, -20.2], "r²SCAN-D4": [-26.1, -23.4, -21.7, -20.4], "CCSD(T)": [-26.2, -23.5, -21.7, -20.5], "range": [1.6, 1.3, 1.1, 0.9]}, "ωB97M-V_log10_chance_per_collision": [-17.1, -14.4, -12.6, -11.4], "ωB97M-V_limited_at_300_°C_by": "a saddle", "ωB97M-V_tunnelling_factor_at_the_highest_saddle": [1.0, 1.0, 1.0, 1.0]}, "run_times": ["search over shapes, conformers and spins, with the learned potential OrbMol-v2, 4 runs (5 to 6 atoms): 13 to 22 s each on 4 vCPUs (AMD EPYC, Intel Xeon).", "ωB97X-D3(BJ) relaxations and vibrations, and single points in four functionals, in PySCF, 4 runs (5 to 6 atoms): 24 to 86 s each on 4 vCPUs (AMD EPYC).", "search for forms with the ligands in other places, with the learned potential OrbMol-v2, 2 runs (6 atoms): 23 to 24 s each on 4 vCPUs (AMD EPYC).", "ωB97X-D3(BJ) relaxations and vibrations, and single points in four functionals, in PySCF, 2 runs (6 atoms): 70 to 108 s each on 8 vCPUs (AMD EPYC).", "search for a reaction's path, with the learned potential OrbMol-v2, 2 runs (11 atoms): 334 to 400 s each on 16 vCPUs (AMD EPYC).", "ωB97X-D3(BJ) saddle search and vibrations, and single points in four functionals, in PySCF (11 atoms): 811 s on 8 vCPUs (AMD EPYC).", "ωB97X-D3(BJ) relaxation of a complex, its vibrations, and single points in four functionals, in PySCF (11 atoms): 359 s on 8 vCPUs (AMD EPYC).", "CCSD(T) in a triple-zeta basis, and MP2 in that and a quadruple-zeta one, in PySCF (11 atoms): 969 s on 8 vCPUs (Intel Xeon).", "CCSD(T) in a triple-zeta basis, and MP2 in that and a quadruple-zeta one, in PySCF, 4 runs (5 to 6 atoms): 18 to 142 s each on 4 vCPUs (AMD EPYC, Intel Xeon)."]}